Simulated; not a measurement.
{"series": "A film of polar (Pca2₁) HfO₂ (001), 8 cation planes thick, at the polar bulk's lattice, between Ru(0001) electrodes, polarised upwards, with one O moved from the film's outermost layer into the electrode", "what_changes": "the defect's depth, from the bottom", "about": "These values are gathered from the members' own records, and the series may have further members that aren't given here. A pair of members is compared in the methods that have both. The methods disagree on it if two put it in opposite orders, each by more than any stated margin, and it's otherwise too close to tell if one is within that margin. Signs are counted likewise. A percentage is null where the mean size is within the margin. Agreement between methods doesn't show that they're right.", "quantities": [{"quantity": "the energy to make the defect, in eV", "methods_and_checks": ["Each is a shorted, periodic stack at 0 K, relaxed in r²SCAN+rVV10 in VASP from one domain, with interfaces that the learned potential PET-MAD proposed. The other methods are single points on that structure. The electrodes are strained onto the film, by amounts and in cells that can differ between members. An alloy is one ordered arrangement. A stack with an electrode of pure Fe, Co or Ni has collinear spin, and any other has no spin, even if it's magnetic. A defect can trade electrons with the electrodes, and a charged one is then a sheet of charge, which can cost more than a dilute one would. Against measurements of which electrode takes more oxygen from Hf₀.₅Zr₀.₅O₂, three of four pairs are in the right order, which just misses our mark. TiN rightly comes before RuO₂, Mo and Pt, but W wrongly comes after Pt, by 0.3 eV (9%). Faces of nearly the same energy can have very different barriers, and the search can miss a lower one. Between HfO₂, Hf₀.₅Zr₀.₅O₂ and ZrO₂ on one electrode, beyond the usual shift between those films, 30% of the barriers differed by over 0.25 eV (14% of their mean), and the worst by 2.5 eV, which can reverse the change on switching. So such a difference may come from the face that was found, and not from the film or electrode."], "members": [{"member": "at the bottom face", "note": "There is one in 79 Å², and the emptied site is -1.3 Å above the bottom cation plane and the atom is -3.4 Å above the bottom cation plane. It has doubts on a defect that left its place.", "r²SCAN+rVV10": 3.4, "PBEsol": 3.42, "LDA": 3.33, "RPBE": 3.5}, {"member": "at the top face", "note": "There is one in 79 Å², and the emptied site is 17.9 Å above the bottom cation plane and the atom is 20.7 Å above the bottom cation plane. It has doubts on a distorted electrode.", "r²SCAN+rVV10": 4.38, "PBEsol": 4.17, "LDA": 4.1, "RPBE": 4.17}], "agreement": {"margin": 0.05, "all methods": {"on_each_member's_sign": {"agree": 2, "disagree": 0}, "on_each_pair's_order": {"agree": 1, "disagree": 0}}, "PBEsol against r²SCAN+rVV10": {"on_each_member's_sign": {"agree": 2, "disagree": 0}, "on_each_pair's_order": {"agree": 1, "disagree": 0}, "mean_difference": -0.095, "mean_absolute_difference_as_percent_of_the_mean_size": 3.0, "mean_absolute_difference_in_changes_between_members_as_percent_of_their_mean_size": 23.5}, "LDA against r²SCAN+rVV10": {"on_each_member's_sign": {"agree": 2, "disagree": 0}, "on_each_pair's_order": {"agree": 1, "disagree": 0}, "mean_difference": -0.175, "mean_absolute_difference_as_percent_of_the_mean_size": 4.5, "mean_absolute_difference_in_changes_between_members_as_percent_of_their_mean_size": 21.4}, "RPBE against r²SCAN+rVV10": {"on_each_member's_sign": {"agree": 2, "disagree": 0}, "on_each_pair's_order": {"agree": 1, "disagree": 0}, "mean_difference": -0.055, "mean_absolute_difference_as_percent_of_the_mean_size": 4.0, "mean_absolute_difference_in_changes_between_members_as_percent_of_their_mean_size": 31.6}}}]}